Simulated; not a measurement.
{"material": "I4₁md NbP(001) on P4₂/mnm ZnF₂(100)", "family": "metals on semiconductors and insulators", "design": {"substrate": "ZnF2", "film": "NbP", "fit": 1}, "method": "One abrupt interface between two stoichiometric slabs in vacuum, at 0 K, with the film strained to the substrate. The bulk runs that line the slabs up are on that build too, but HSE06's edges are from an earlier one, and keep the places that they have there against the middle of r²SCAN+rVV10's gap. Indices are on the axes of each space group's standard setting. Each crystal was relaxed beforehand in r²SCAN+rVV10 in VASP. The learned potential PET-MAD ranked its faces and endings, and with D3 chose the arrangement, and but for magnetic metals and some other magnets set the film's thinning and inner displacements and each slab's far face, which DFT holds as they are. On earlier builds of our DFT code (PAW, 480 eV, dipole correction), r²SCAN+rVV10 first relaxed up to 6 Å on each side of the interface, and the same atoms of each slab alone, for up to three pairs of endings. The reported pair is the one that then had the highest work of separation less the cost of its two cuts, which is the potential's less what the bare slabs gain in DFT. The (001) of NbP is cut with its metal outermost. Wherever its bare slab's outer plane isn't yet wholly of P, the method starts that slab again with its outer bilayer slid and turned over, so that each Nb lies over an atom of P in the next bilayer, and each P over one of Nb. The film is then joined to the substrate again. PET-MAD, with D3, tries 48 placings of the two relaxed slabs as rigid bodies, and r²SCAN+rVV10 relaxes the best. That cell ends 0.77 J/m² above the first, so the first is reported. In the reported joined cell, NbP's outer plane is still wholly of Nb. The other bare slab is the search's own, and may not be its lowest. Band edges are those of the unstrained bulk crystals in HSE06, plus any spin–orbit shift, lined up by the atoms' potentials in each slab's middle, and followed to the interface along any field there. The spin–orbit shifts of ZnF₂ are from r²SCAN in VASP.", "check_against_measurements": {"summary": "The barriers were compared with published measurements on 249 pairs, whatever face was measured and with a pair's two barriers related by its measured gap, and were 0.45 eV off for electrons and 0.53 for holes (root mean square), with the largest misses on wide gaps. Their differences between two substrates under one metal beat predicting none, though for electrons only narrowly without the gaps of over 5 eV, but those between two metals on one substrate didn't: they were 0.44 eV off against 0.38, though 70% of those measured at 0.2 eV or more had the right sign. The works were compared with those of 62 pairs, mostly from liquid drops on ceramics or glass and then raised by 28% (the median by which the solid metals' calculated surface energies exceed their liquids' measured surface tensions), and were 0.76 J/m² too high on average, most of all on nitrides, SiC and diamond, and their differences were worse than predicting none (1.04 against 0.54 J/m²). The dipole is unchecked. Where two metals' barriers were calculated to differ by 0.65 eV or more, the measured difference was typically a third of that, so a ranking of metals is the calculation's, and may not hold in real contacts. The 25 electron barriers that were calculated at 0.6 eV or less, with 1.5 eV or more for holes, were 0.5 eV too low on average. About a fifth of the library was added after this comparison: most of its magnets, ordered alloys and semimetals, every crystal of over 24 atoms, and those with Pr, Nd or a noble gas. Eleven electron barriers with those metals, seven of them Cr's, were then 0.77 eV off, or 0.43 without Cr on BN, which was 2.2 eV too low. Three more were stopped unfinished.", "properties": {"electron barrier": {"bar": "missed, with an error in a change of substrate of 0.63 eV, against a bar of 0.40 and 1.31 for predicting no change", "least_change_taken_as_resolved": "0.65 eV"}, "hole barrier": {"bar": "missed, with an error in a change of substrate of 0.80 eV, against a bar of 0.40 and 1.71 for predicting no change", "least_change_taken_as_resolved": "0.8 eV"}}, "failed": {"a barrier's change between two metals on one substrate": "an error of 0.44 eV, against a bar of 0.40 and 0.38 for predicting no change", "work of separation": "an error in a change of 1.04 J/m², against a bar of 0.45 and 0.54 for predicting no change"}}, "known_limit": "Against measurements of liquid metals on crystals with a gap, this method's works of separation did worse than predicting no change. They are those of ideal, clean faces, and can be many times the measured ones, above all on diamond, SiC and nitrides.", "warnings": ["Nothing tests how far the two crystals would react in time, or whether this interface could be grown. Other faces, endings or oxygen contents can give very different values."], "caution": "Some of these results are doubtful; see the notes after them.", "substrate": {"formula": "ZnF2", "space_group": "P4_2/mnm", "lattice_lengths_A": [4.683, 4.683, 3.132], "face": "(100)", "cells_in_the_ending": 1, "outer_planes_before_relaxing": "F, Zn at 0.9 Å, F at 1.8 Å, F at 2.3 Å", "on_the_relaxed_bare_face": "each element's outermost atom lies at a depth of 0.0 Å for F and 1.0 Å for Zn", "hse06_gap_eV": 6.15, "r2scan_rvv10_gap_without_spin_orbit_coupling_eV": 4.24, "spin_orbit_coupling_included": true, "bare_ionisation_energy_eV": 10.42, "bare_electron_affinity_eV": 4.27}, "film": {"formula": "NbP", "space_group": "I4_1md", "lattice_lengths_A": [3.334, 3.334, 11.399], "face": "(001)", "cells_in_the_ending": 1, "outer_planes_before_relaxing": "Nb, P at 0.9 Å, Nb at 2.8 Å", "on_the_relaxed_bare_face": "each element's outermost atom lies at a depth of 0.0 Å for P and 0.9 Å for Nb", "note": "The lattice lengths are the unstrained crystal's, and the bare levels the strained film's.", "bare_work_function_eV": 4.58}, "fit": "4 cells of NbP(001) on 3 of ZnF₂(100), with [1-10] along [010], in 44.0 Å² and 112 atoms; the film is strained by −0.4% and −0.7% in the plane and +0.6% along its normal", "values": {"electron_barrier_eV": 1.93, "hole_barrier_eV": 4.22, "work_of_separation_J_per_m2": 1.03, "shortest_distance_across_A": 2.1, "interface_dipole_eV": -1.63}, "standard_errors": {}, "definitions": {"electron_barrier_eV": "The substrate's conduction edge less the Fermi level.", "hole_barrier_eV": "The Fermi level less the substrate's valence edge.", "work_of_separation_J_per_m2": "The energy to part the interface into two relaxed slabs, with the film still strained.", "shortest_distance_across_A": "The shortest distance between an atom of the substrate and one of the film.", "interface_dipole_eV": "How far joining raises the film's levels against the substrate's, from where a common vacuum level puts them."}, "search": ["the learned potential PET-MAD, with D3's dispersion, relaxed 32 placings, and has a work of separation of 2.29 J/m² for this one, against its own bare slabs", "ZnF₂ ends, before relaxing and in one cell of its face, in F, Zn at 0.9 Å, F at 1.8 Å, F at 2.3 Å", "NbP ends, before relaxing and in one cell of its face, in Nb, P at 0.9 Å, Nb at 2.8 Å"], "other_endings": [], "bonding": "shortest distance across 2.10 Å (Nb–F, the film's atom first); contacts within 1.17 times their covalent radii and 0.7 Å of both atoms' shortest: Nb–F 13.6 per nm² at 2.10–2.25 Å, Nb–Zn 4.5 per nm² at 2.71–2.73 Å", "structure": {"cell_A": [[0.0, 4.683, 0.0], [-9.396, 0.0, 0.0], [0.0, 0.0, 46.08]], "symbols": "F Zn F F Zn F F Zn F F Zn F F Zn F F Zn F F Zn F F Zn F F Zn F F Zn F F Zn F F Zn F F Zn F F Zn F F Zn F F Zn F F Zn F F Zn F F Zn F F Zn F F Zn F F Zn F F Zn F F Zn F P Nb P Nb P Nb P Nb P Nb P Nb P Nb P Nb P Nb P Nb P Nb P Nb P Nb P Nb P Nb P Nb P Nb P Nb P Nb P Nb", "substrate_atoms": 72, "positions_from_the_learned_potential_A": [[-6.27, 1.72, 7.0], [-4.7, 2.31, 7.97], [-6.27, 3.37, 8.85], [-4.7, 0.97, 9.46], [-6.26, 0.01, 10.35], [-4.7, 3.75, 11.25], [-6.26, 1.41, 11.78], [-4.7, 2.34, 12.69], [-6.26, 3.26, 13.61], [-4.7, 0.92, 14.11], [-6.26, 0.0, 15.03], [-4.7, 3.76, 15.96], [-6.26, 1.42, 16.45], [-4.7, 2.34, 17.37], [-6.26, 3.26, 18.3], [-4.7, 0.92, 18.79], [-6.26, 0.0, 19.72], [-4.71, 3.8, 20.71], [-6.27, 1.48, 21.1], [-4.71, 2.32, 22.04], [-6.27, 3.12, 23.18], [-4.74, 0.72, 23.32], [-6.28, 0.02, 24.44], [-4.2, 2.43, 25.32], [-3.14, 1.72, 7.0], [-1.57, 2.31, 7.97], [-3.13, 3.37, 8.85], [-1.56, 0.97, 9.46], [-3.13, 0.01, 10.35], [-1.56, 3.75, 11.25], [-3.13, 1.41, 11.78], [-1.57, 2.34, 12.69], [-3.13, 3.26, 13.61], [-1.57, 0.92, 14.11], [-3.13, 0.0, 15.03], [-1.57, 3.76, 15.96], [-3.13, 1.42, 16.45], [-1.57, 2.34, 17.37], [-3.13, 3.26, 18.3], [-1.57, 0.92, 18.79], [-3.13, 0.0, 19.72], [-1.57, 3.79, 20.68], [-3.13, 1.44, 21.13], [-1.56, 2.32, 22.03], [-3.13, 3.19, 23.03], [-1.55, 0.74, 23.36], [-3.17, 4.6, 24.38], [-1.68, 2.42, 25.33], [-0.0, 1.72, 7.0], [-7.83, 2.31, 7.97], [-0.0, 3.37, 8.85], [-7.83, 0.97, 9.46], [-9.39, 0.01, 10.35], [-7.83, 3.75, 11.25], [-0.0, 1.41, 11.78], [-7.83, 2.34, 12.69], [0.0, 3.26, 13.61], [-7.83, 0.92, 14.11], [0.0, 0.0, 15.03], [-7.83, 3.76, 15.96], [0.0, 1.42, 16.45], [-7.83, 2.34, 17.37], [0.0, 3.26, 18.3], [-7.83, 0.92, 18.79], [0.0, 0.0, 19.72], [-7.82, 3.82, 20.7], [-9.38, 1.44, 21.12], [-7.83, 2.36, 22.03], [-0.0, 3.21, 23.03], [-7.8, 0.75, 23.3], [-9.34, 0.09, 24.35], [-8.54, 2.31, 25.31], [-0.49, 1.2, 39.08], [-0.48, 3.54, 38.19], [-8.71, 0.03, 36.25], [-8.71, 2.37, 35.28], [-0.49, 3.54, 33.38], [-0.49, 1.2, 32.43], [-1.66, 0.03, 30.52], [-1.66, 2.37, 29.56], [-0.52, 1.1, 27.68], [-0.44, 3.46, 26.7], [-5.18, 1.2, 39.08], [-5.18, 3.54, 38.19], [-4.01, 0.03, 36.25], [-4.01, 2.37, 35.28], [-5.18, 3.54, 33.38], [-5.19, 1.2, 32.43], [-6.36, 0.03, 30.53], [-6.36, 2.37, 29.6], [-5.22, 1.24, 27.68], [-5.15, 3.6, 26.78], [-2.84, 3.54, 39.08], [-2.83, 1.2, 38.19], [-1.66, 2.37, 36.25], [-1.66, 0.03, 35.28], [-2.84, 1.2, 33.38], [-2.84, 3.54, 32.43], [-4.01, 2.38, 30.52], [-4.02, 0.05, 29.57], [-2.8, 3.66, 27.68], [-2.89, 1.3, 26.72], [-7.53, 3.54, 39.08], [-7.53, 1.2, 38.19], [-6.36, 2.37, 36.25], [-6.36, 0.03, 35.28], [-7.53, 1.2, 33.38], [-7.53, 3.54, 32.43], [-8.72, 2.36, 30.52], [-8.7, 0.02, 29.56], [-7.51, 3.49, 27.67], [-7.57, 1.12, 26.75]], "relaxed_positions_A": [[-6.27, 1.72, 7.0], [-4.7, 2.31, 7.97], [-6.27, 3.37, 8.85], [-4.7, 0.97, 9.46], [-6.26, 0.01, 10.35], [-4.7, 3.75, 11.25], [-6.26, 1.41, 11.78], [-4.7, 2.34, 12.69], [-6.26, 3.26, 13.61], [-4.7, 0.92, 14.11], [-6.26, 0.0, 15.03], [-4.7, 3.76, 15.96], [-6.26, 1.42, 16.45], [-4.7, 2.34, 17.37], [-6.26, 3.26, 18.3], [-4.7, 0.92, 18.79], [-6.26, 0.0, 19.72], [-4.71, 3.78, 20.68], [-6.27, 1.48, 21.08], [-4.71, 2.3, 22.06], [-6.26, 3.11, 23.14], [-4.72, 0.7, 23.3], [-6.28, 0.03, 24.42], [-4.23, 2.42, 25.29], [-3.14, 1.72, 7.0], [-1.57, 2.31, 7.97], [-3.13, 3.37, 8.85], [-1.56, 0.97, 9.46], [-3.13, 0.01, 10.35], [-1.56, 3.75, 11.25], [-3.13, 1.41, 11.78], [-1.57, 2.34, 12.69], [-3.13, 3.26, 13.61], [-1.57, 0.92, 14.11], [-3.13, 0.0, 15.03], [-1.57, 3.76, 15.96], [-3.13, 1.42, 16.45], [-1.57, 2.34, 17.37], [-3.13, 3.26, 18.3], [-1.57, 0.92, 18.79], [-3.13, 0.0, 19.72], [-1.57, 3.78, 20.64], [-3.14, 1.46, 21.08], [-1.55, 2.33, 22.03], [-3.12, 3.18, 23.0], [-1.56, 0.75, 23.28], [-3.13, 4.58, 24.39], [-1.67, 2.41, 25.31], [-0.0, 1.72, 7.0], [-7.83, 2.31, 7.97], [-0.0, 3.37, 8.85], [-7.83, 0.97, 9.46], [-9.39, 0.01, 10.35], [-7.83, 3.75, 11.25], [-0.0, 1.41, 11.78], [-7.83, 2.34, 12.69], [0.0, 3.26, 13.61], [-7.83, 0.92, 14.11], [0.0, 0.0, 15.03], [-7.83, 3.76, 15.96], [0.0, 1.42, 16.45], [-7.83, 2.34, 17.37], [0.0, 3.26, 18.3], [-7.83, 0.92, 18.79], [0.0, 0.0, 19.72], [-7.82, 3.8, 20.66], [-9.38, 1.46, 21.07], [-7.83, 2.36, 22.05], [-0.01, 3.22, 22.99], [-7.81, 0.75, 23.28], [-9.39, 0.15, 24.37], [-8.51, 2.35, 25.29], [-0.49, 1.21, 39.13], [-0.49, 3.55, 38.24], [-8.71, 0.04, 36.3], [-8.71, 2.38, 35.32], [-0.49, 3.55, 33.43], [-0.49, 1.21, 32.48], [-1.67, 0.04, 30.57], [-1.67, 2.38, 29.58], [-0.52, 1.09, 27.7], [-0.46, 3.48, 26.69], [-5.19, 1.21, 39.13], [-5.19, 3.55, 38.24], [-4.01, 0.04, 36.3], [-4.01, 2.38, 35.32], [-5.19, 3.55, 33.43], [-5.19, 1.21, 32.48], [-6.37, 0.04, 30.57], [-6.37, 2.38, 29.62], [-5.23, 1.23, 27.7], [-5.14, 3.6, 26.76], [-2.84, 3.55, 39.13], [-2.84, 1.21, 38.24], [-1.67, 2.38, 36.3], [-1.67, 0.04, 35.32], [-2.84, 1.21, 33.43], [-2.84, 3.55, 32.48], [-4.01, 2.4, 30.57], [-4.02, 0.06, 29.61], [-2.82, 3.69, 27.7], [-2.89, 1.3, 26.7], [-7.54, 3.55, 39.13], [-7.54, 1.21, 38.24], [-6.36, 2.38, 36.3], [-6.36, 0.04, 35.32], [-7.54, 1.21, 33.43], [-7.54, 3.55, 32.48], [-8.72, 2.37, 30.56], [-8.71, 0.02, 29.6], [-7.5, 3.52, 27.7], [-7.58, 1.15, 26.74]], "largest_force_eV_per_A": 0.071}, "notes_on_the_results": {"warnings": ["The joined cell has rearranged, moving an atom of F in ZnF₂ by 1.6 Å, and another search could end elsewhere.", "The crystals have begun to react or mix, and the values include that. These atoms have lost at least half of their shortest bonds to their own crystal, and are bonded to the other: 3 F of ZnF₂ (from Zn to Nb).", "Alone, the slab of NbP has rearranged, moving an atom of Nb by 2.0 Å. Its bare levels are that slab's, and the work is measured against it.", "The new slab is one more start, and not a search of the face's reconstructions, and the second joined cell is one more placing. A lower joined cell would have a higher work, and could have another line-up and dipole. The comparison with measurements had each search's own bare slabs and joined cell, so it doesn't test a work that is found this way."]}, "run_times": ["structure search with the learned potential PET-MAD and D3 (112 atoms): 379 s on 16 vCPUs (AMD EPYC).", "r²SCAN+rVV10 potentials and edges of a bulk crystal in our DFT code (6 atoms): 5 s on 16 vCPUs (AMD EPYC).", "HSE06 band edges of a bulk crystal in our DFT code (6 atoms): 7 s on 16 vCPUs (AMD EPYC).", "r²SCAN+rVV10 relaxation of a slab in our DFT code, 3 runs (40 to 112 atoms): 65 to 260 s each on 16 vCPUs (AMD EPYC, Intel Xeon).", "r²SCAN+rVV10 single point of a slab in our DFT code, 3 runs (40 to 112 atoms): 50 to 225 s each on 16 vCPUs (AMD EPYC, Intel Xeon).", "r²SCAN+rVV10 single point of a slab in our DFT code, 2 runs (112 atoms): 88 to 121 s each on 32 vCPUs (AMD EPYC).", "r²SCAN+rVV10 single point of a slab in our DFT code (72 atoms): 69 s on 16 vCPUs (AMD EPYC).", "r²SCAN+rVV10 single point of a slab in our DFT code, 2 runs (40 atoms): 76 to 151 s each on 8 vCPUs (AMD EPYC, Intel Xeon).", "potentials and band edges of a bulk crystal in our DFT code, in r²SCAN+rVV10 (6 atoms): 8 s on 16 vCPUs (Intel Xeon).", "r²SCAN+rVV10 relaxation of a slab in our DFT code (40 atoms): 68 s on 8 vCPUs (AMD EPYC).", "search of a film's placings with the learned potential PET-MAD and D3 (112 atoms): 50 s on 16 vCPUs (Intel Xeon).", "r²SCAN+rVV10 relaxation of a slab in our DFT code (112 atoms): 253 s on 16 vCPUs (Intel Xeon).", "HSE06 band edges of ZnF₂, at listed points and over the zone, in our DFT code (6 atoms): 7 s on 16 vCPUs (AMD EPYC)."]}